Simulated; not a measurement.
{"formula": "PtAu2F8", "space_group": "P2_1/c", "property": "Bader charges", "method": {"name": "r²SCAN, with Bader's analysis of the density", "program": "our DFT code", "known_error": "In our tests on over 100 crystals, our DFT code's and VASP's mean charges of an element differed by 0.01 e in the median, and by about 0.3 e at most, in perchlorates, where our DFT code's match a calculation with all the electrons."}, "notes": ["Sites are numbered by element in the order of the structure's list, and are given only where an element's atoms differ by 0.05 e or more.", "A Bader charge is not an oxidation state: in a salt it's usually smaller, and in an alloy it also counts how the atoms share the space.", "Our own script averages the atoms' charges, and gives any maximum of the density on a bond between two like atoms of a non-metal or metalloid to those atoms.", "The values leave out spin–orbit coupling.", "The remaining notes are on the crystal's structure and ground state.", "With spin–orbit coupling a gap in r²SCAN is usually too narrow, so it needn't be nearer the real one than the gap without.", "r²SCAN can choose the wrong magnetic order, or give one to a crystal that really has none."], "caution": "The crystal's structure or ground state is in some doubt; see the notes after the results.", "structure": {"cell": {"a": 4.736, "b": 11.649, "c": 7.131, "beta": 130.16}, "sites": [["Pt", "2a", 0, 0, 0], ["Au", "4e", 0.2643, 0.187, 0.5204], ["F", "4e", 0.0868, 0.5992, 0.3199], ["F", "4e", 0.0838, 0.1292, 0.8664], ["F", "4e", 0.4235, 0.7271, 0.1622], ["F", "4e", 0.5168, 0.5165, 0.794]], "relaxed_in": "r²SCAN", "starting_structure": "a guess, made by putting other elements into another crystal's structure, and relaxing or resizing it with learned potentials"}, "values": {"mean_charges_e": {"Pt": 2.03, "Au": 1.25, "F": -0.57}, "charges_of_unlike_sites_e": {"F1": -0.55, "F2": -0.57, "F3": -0.6, "F4": -0.54}, "mean_basin_volumes_Å3": {"Pt": 12.3, "Au": 18.5, "F": 12.6}}, "ground_state": {"method": "r²SCAN", "program": "our DFT code", "energy_above_hull_meV_per_atom": 56, "magnetic_order": "ferromagnetic"}, "notes_on_the_results": {"notes": ["The remaining notes are on the crystal's structure and ground state.", "Without a U, the gap in r²SCAN of a compound with moments on an open d shell can be several times too narrow."]}, "run_times": {"this_property": ["Our DFT code, r²SCAN single point with Bader charges (22 atoms, 120 k-points, spin-polarised): 47 s on 16 vCPUs (AMD EPYC)."]}}